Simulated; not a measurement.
{"reaction": "Si(CH3)3(N(CH3)2) + BH3 → SiH(CH3)2(N(CH3)2) + BH2CH3", "what": "Exchange of ligands in the gas: CH3 on Si changes places with H on the B of BH3.", "about": "One reaction of two uncharged molecules in the gas. The first is a precursor for atomic layer or chemical vapour deposition, a fragment of one or the product of its earlier exchanges, and the other a co-reactant, etchant, by-product or radical that it may meet. Such reactions run where doses overlap, and are only analogues of those on a surface. The reaction was listed by rule, so the same pair may react faster in another way, and its molecules may never have been made. Each is taken as a monomer, though some, such as BH3 and many of Al's, dimerise. Formulas show which atoms are joined, and no multiple bonds.", "method": {"program": "PySCF 2.15.1, in Gaussian basis sets with density fitting. Elements beyond Kr have scalar-relativistic core potentials, and lighter ones no relativity.", "search": "The learned potential OrbMol-v2 searched each molecule's shapes, conformers and spins. It sought the path from random guesses with the bonds half made, and by drawing the free molecules together, and followed each saddle down on both sides. Isomers of one complex are taken to interconvert freely.", "structures": "The lowest few forms of each molecule and the lowest path's saddles were relaxed in ωB97X-D3(BJ), in def2-TZVP with def2-SVP on C and H. So were that path's intermediates, and the reactants' complex and the deepest one where the potential binds them by over 34 kJ/mol, in one whole spin. That functional also gave the harmonic vibrations (by finite differences), the dipoles, the Mayer bond orders and the Hirshfeld charges, whose free atoms are spherical, spin-restricted Hartree–Fock ones.", "energies": "Single points on those structures in def2-TZVPD, with no counterpoise correction. ωB97M-V is the main method, and each molecule has the spin that is lowest in it. Open shells are unrestricted, and so is a singlet saddle, pair's complex or molecule with a partly filled d shell, where ωB97X-D3(BJ) finds that lower. Those states were tested for stability only in that functional, from which the others start. The d⁰ molecules of Cr, Ru and Os were tested too, unless a doubt says otherwise, but are taken as open shells only where all four functionals prefer that by 8 kJ/mol or more, since exact exchange favours it. Other singlet molecules are restricted and untested. r²SCAN has no exact exchange, and usually puts barriers too low. Spin–orbit coupling is left out, but for the levels of free O, OH and halogen atoms, which are from separate first-order PBE0 runs in our DFT code.", "CCSD(T)": "On restricted Hartree–Fock orbitals with a frozen core, in def2-TZVPP, plus MP2's change on going to def2-QZVPP. It isn't extrapolated to a complete basis. Transition metals' outer s and p shells, and the d shells of Ga to Br and In to I, are correlated in these valence bases with no counterpoise correction, which overbinds their saddles and complexes (by up to 26 kJ/mol, or 39%, in a few tests in MP2).", "thermal_terms": "Ideal gases at 1 bar, of rigid rotors with unscaled harmonic vibrations, each in one conformer. The entropy of modes under about 100 cm⁻¹ is damped by Grimme's formula. All the methods share these terms.", "rates": "Transition-state theory from the free reactants over each saddle, with Eckart's tunnelling. That is in series with their meeting, as hard spheres 5 Å across, and with the products' parting, by detailed balance with such a meeting (or for a single product, with its falling apart at kT/h). They're forward rates, in the limit of high pressure, with any complex in a steady state. An error of 10 kJ/mol changes one eightfold at 300 °C. The shared entropies' error can be tenfold too, and isn't in the spread."}, "known_errors": ["Against measurements on small molecules, ωB97M-V missed three of our five marks. Its reaction enthalpies are off by 7 kJ/mol on average (8%) in 27 cases with no transition metal, which passed, and by 20 (24%) in 14 with one, which missed. Its 16 rates of abstraction are off threefold on average, which passed. Its 12 other rates are off twentyfold, and their changes between like cases by 106%, which missed. The worst are its only two of transition metals: Ti(NMe2)4 with NH3 is ten million times too slow, for no known reason, and Fe(CO)4 with H2, which changes spin, 20,000 times too fast. Its 20 activation energies are off by 7 kJ/mol (42%), which missed. In that order CCSD(T), which lacks that Ti case, is off by 6%, 16%, elevenfold, eightfold and 21%. Four more cases have no calculated rate. Nearly all the rates are of silanes and germanes, and none is of Mo, W, Ru, Rh or Ir, nor of an exchange between centres, a silylation, an addition to an oxo or a transfer of O.", "In 47 random cases with a rate, most of them small, a separate search from other random starts gave one over ten times higher in 1 (2%), by 300,000 times, and over ten times lower in 2.", "DFT refines only the potential's lowest saddle for a stage, unless that fails. "], "molecules": {"Si(CH3)3(N(CH3)2)": {"spin": "singlet", "reacting_bonds": ["Si–C 1.87 Å, order 1.13"], "charges_e": ["Si +0.41"], "dipole_D": 0.31, "symmetry_number": 1}, "BH3": {"spin": "singlet", "reacting_bonds": ["B–H 1.20 Å, order 0.98"], "charges_e": ["B +0.18"], "dipole_D": 0.0, "symmetry_number": 6}, "SiH(CH3)2(N(CH3)2)": {"spin": "singlet", "reacting_bonds": ["Si–H 1.49 Å, order 0.94"], "charges_e": ["Si +0.39"], "dipole_D": 0.85, "symmetry_number": 1}, "BH2CH3": {"spin": "singlet", "reacting_bonds": ["B–C 1.56 Å, order 1.16"], "charges_e": ["B +0.18"], "dipole_D": 0.71, "symmetry_number": 1}}, "reaction_enthalpy_at_298_K_kJ_mol": {"ωB97M-V": -8.2, "PW6B95-D3(BJ)": -12.2, "PBE0-D3(BJ)": -12.2, "r²SCAN-D4": -11.8, "CCSD(T)": -5.6, "range": "6.6 kJ/mol, 66% of their mean size", "signs": "agree"}, "of_which_zero_point_kJ_mol": 3.0, "reaction_entropy_at_298_K_J_mol_K": 29.8, "ωB97M-V_reaction_free_energy_at_1_bar_kJ_mol": {"100 °C": -19.3, "200 °C": -22.1, "300 °C": -24.8, "400 °C": -27.5}, "paths": [{"whole_spin": "singlet", "tries": 176, "path": "The lowest found. A lower one may exist.", "stages": [{"saddle_between": "the reactants' complex and the products' complex, by descents in DFT", "imaginary_mode_cm-1": "217i", "enthalpy_over_the_free_reactants_at_298_K_kJ_mol": {"ωB97M-V": 32.5, "PW6B95-D3(BJ)": 24.3, "PBE0-D3(BJ)": 19.1, "r²SCAN-D4": 23.5, "CCSD(T)": 42.9, "range": "23.8 kJ/mol, 84% of their mean size", "signs": "agree"}, "of_which_zero_point_kJ_mol": 18.3, "entropy_at_298_K_J_mol_K": -176.1, "parting": ["Si–C 1.99 Å, order 0.74", "B–H 1.21 Å, order 0.77"], "forming": ["Si–H 2.09 Å, order 0.16", "B–C 1.90 Å, order 0.49"], "other_bonds_between_the_two": ["Si–B 2.46 Å, order 0.20"], "charge_on_the_first_reactants_atoms_e": 0.24, "structure_Å": "C 0.00 0.00 0.00; H 0.69 0.71 0.48; H 0.49 -0.37 -0.93; H -0.11 -0.87 0.67; N -1.29 0.61 -0.26; C -2.20 -0.32 -0.88; H -2.37 -1.20 -0.23; H -3.18 0.14 -1.07; H -1.82 -0.71 -1.85; Si -1.39 2.31 -0.63; C -3.21 2.72 -0.58; H -3.37 3.73 -0.19; H -3.66 2.68 -1.58; H -3.75 2.00 0.07; C -0.27 3.15 0.61; H 0.73 3.34 0.19; H -0.68 4.12 0.90; H -0.16 2.53 1.51; C -0.63 2.19 -2.47; H -1.36 1.45 -2.83; H -0.33 2.72 -3.39; H 0.31 1.69 -2.16; B -0.96 4.05 -2.33; H -1.43 4.31 -1.25; H 0.13 4.53 -2.46; H -1.76 4.25 -3.21"}], "lowest_complexes_found": [{"what": "the reactants' complex", "enthalpy_over_the_free_reactants_at_298_K_kJ_mol": {"ωB97M-V": -141.7, "PW6B95-D3(BJ)": -141.4, "PBE0-D3(BJ)": -147.0, "r²SCAN-D4": -145.0, "range": "5.6 kJ/mol, 4% of their mean size", "signs": "agree"}, "entropy_at_298_K_J_mol_K": -174.9, "parting": ["Si–C 1.86 Å, order 1.20", "B–H 1.22 Å, order 0.94"], "forming": ["Si–H 2.87 Å, order 0.00", "B–C 3.25 Å, order 0.00"], "other_bonds_between_the_two": ["N–B 1.64 Å, order 0.69"], "charge_on_the_first_reactants_atoms_e": 0.39}]}], "rates": {"°C": [100, 200, 300, 400], "log10_rate_constant_cm3_per_molecule_and_s": {"ωB97M-V": [-20.1, -19.0, -18.2, -17.6], "PW6B95-D3(BJ)": [-19.0, -18.1, -17.4, -17.0], "PBE0-D3(BJ)": [-18.2, -17.5, -17.0, -16.6], "r²SCAN-D4": [-18.9, -18.0, -17.4, -16.9], "CCSD(T)": [-21.6, -20.1, -19.1, -18.4], "range": [3.4, 2.6, 2.1, 1.8]}, "ωB97M-V_log10_chance_per_collision": [-10.9, -9.8, -9.1, -8.5], "ωB97M-V_limited_at_300_°C_by": "a saddle", "ωB97M-V_tunnelling_factor_at_the_highest_saddle": [1.0, 1.0, 1.0, 1.0]}, "run_times": ["search over shapes, conformers and spins, with the learned potential OrbMol-v2, 4 runs (4 to 22 atoms): 12 to 74 s each on 4 vCPUs (AMD EPYC, Intel Xeon).", "ωB97X-D3(BJ) relaxations and vibrations, and single points in four functionals, in PySCF, 2 runs (19 to 22 atoms): 431 to 660 s each on 8 vCPUs (AMD EPYC).", "ωB97X-D3(BJ) relaxations and vibrations, and single points in four functionals, in PySCF, 2 runs (4 to 7 atoms): 14 to 70 s each on 4 vCPUs (AMD EPYC, Intel Xeon).", "search for a reaction's path, with the learned potential OrbMol-v2, 2 runs (26 atoms): 875 to 883 s each on 16 vCPUs (AMD EPYC).", "ωB97X-D3(BJ) saddle search and vibrations, and single points in four functionals, in PySCF (26 atoms): 3,607 s on 8 vCPUs (AMD EPYC).", "ωB97X-D3(BJ) relaxation of a complex, its vibrations, and single points in four functionals, in PySCF (26 atoms): 1,677 s on 8 vCPUs (AMD EPYC).", "CCSD(T) in a triple-zeta basis, and MP2 in that and a quadruple-zeta one, in PySCF, 2 runs (22 to 26 atoms): 2,165 to 4,453 s each on 32 vCPUs (AMD EPYC).", "CCSD(T) in a triple-zeta basis, and MP2 in that and a quadruple-zeta one, in PySCF, 2 runs (4 to 7 atoms): 5 to 24 s each on 4 vCPUs (AMD EPYC).", "CCSD(T) in a triple-zeta basis, and MP2 in that and a quadruple-zeta one, in PySCF (19 atoms): 1,846 s on 16 vCPUs (Intel Xeon)."]}